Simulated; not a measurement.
{"material": "P2₁/m HfTe₃(001) on Pnma SrGd₂O₄(001)", "family": "metals on semiconductors and insulators", "design": {"substrate": "SrGd2O4", "film": "HfTe3", "fit": 1}, "method": "One abrupt interface between two stoichiometric slabs in vacuum, at 0 K, with the film strained to the substrate. Indices are on the axes of each space group's standard setting. Each crystal was relaxed beforehand in r²SCAN+rVV10 in VASP. The learned potential PET-MAD ranked its faces and endings, and with D3 chose the arrangement, and but for magnetic metals and some other magnets set the film's thinning and inner displacements and each slab's far face, which DFT holds as they are. r²SCAN+rVV10 in our DFT code (PAW, 480 eV, dipole correction) relaxed up to 6 Å on each side of the interface, and the same atoms of each slab alone, for up to three pairs of endings. The values are those of the pair with the highest work of separation less the cost of its two cuts, which is the potential's less what the bare slabs gain in DFT. Band edges are those of the unstrained bulk crystals in HSE06, plus any spin–orbit shift from r²SCAN in VASP, lined up by the atoms' potentials in each slab's middle, and followed to the interface along any field there.", "check_against_measurements": {"summary": "The barriers were compared with published measurements on 249 pairs, whatever face was measured and with a pair's two barriers related by its measured gap, and were 0.45 eV off for electrons and 0.53 for holes (root mean square), with the largest misses on wide gaps. Their differences between two substrates under one metal beat predicting none, though for electrons only narrowly without the gaps of over 5 eV, but those between two metals on one substrate didn't: they were 0.44 eV off against 0.38, though 70% of those measured at 0.2 eV or more had the right sign. The works were compared with those of 62 pairs, mostly from liquid drops on ceramics or glass and then raised by 28% (the median by which the solid metals' calculated surface energies exceed their liquids' measured surface tensions), and were 0.76 J/m² too high on average, most of all on nitrides, SiC and diamond, and their differences were worse than predicting none (1.04 against 0.54 J/m²). The dipole is unchecked. Where two metals' barriers were calculated to differ by 0.65 eV or more, the measured difference was typically a third of that, so a ranking of metals is the calculation's, and may not hold in real contacts. The 25 electron barriers that were calculated at 0.6 eV or less, with 1.5 eV or more for holes, were 0.5 eV too low on average. About a fifth of the library was added after this comparison: most of its magnets, ordered alloys and semimetals, every crystal of over 24 atoms, and those with Pr, Nd or a noble gas. Eleven electron barriers with those metals, seven of them Cr's, were then 0.77 eV off, or 0.43 without Cr on BN, which was 2.2 eV too low. Three more were stopped unfinished.", "properties": {"electron barrier": {"bar": "missed, with an error in a change of substrate of 0.63 eV, against a bar of 0.40 and 1.31 for predicting no change", "least_change_taken_as_resolved": "0.65 eV"}, "hole barrier": {"bar": "missed, with an error in a change of substrate of 0.80 eV, against a bar of 0.40 and 1.71 for predicting no change", "least_change_taken_as_resolved": "0.8 eV"}}, "failed": {"a barrier's change between two metals on one substrate": "an error of 0.44 eV, against a bar of 0.40 and 0.38 for predicting no change", "work of separation": "an error in a change of 1.04 J/m², against a bar of 0.45 and 0.54 for predicting no change"}}, "known_limit": "Against measurements of liquid metals on crystals with a gap, this method's works of separation did worse than predicting no change. They are those of ideal, clean faces, and can be many times the measured ones, above all on diamond, SiC and nitrides. Where our DFT code holds a lanthanide's 4f shell in the core, it uses pslibrary's PAW files with an added f projector. That projector was set by agreement with VASP, so a repeat in VASP isn't wholly independent.", "warnings": ["The 4f electrons of Gd are held in the core, as for a trivalent atom, by pslibrary's PAW files with an added f projector that was set by agreement with VASP.", "Only those faces of SrGd₂O₄ that have small cells were tried, so it may have one of lower energy.", "Nothing tests how far the two crystals would react in time, or whether this interface could be grown. Other faces, endings or oxygen contents can give very different values."], "substrate": {"formula": "SrGd2O4", "space_group": "Pnma", "lattice_lengths_A": [10.054, 3.45, 11.98], "face": "(001)", "cells_in_the_ending": 1, "outer_planes_before_relaxing": "O, O at 0.4 Å, Sr at 0.8 Å, Gd₂ at 1.3 Å", "on_the_relaxed_bare_face": "each element's outermost atom lies at a depth of 0.0 Å for O, 0.8 Å for Sr and 0.9 Å for Gd", "hse06_gap_eV": 5.09, "r2scan_rvv10_gap_without_spin_orbit_coupling_eV": 4.07, "spin_orbit_coupling_included": true, "bare_ionisation_energy_eV": 6.23, "bare_electron_affinity_eV": 1.14}, "film": {"formula": "HfTe3", "space_group": "P2_1/m", "lattice_lengths_A": [5.902, 3.93, 10.174], "face": "(001)", "cells_in_the_ending": 1, "outer_planes_before_relaxing": "Te₂, Hf at 1.7 Å, Te at 2.8 Å", "on_the_relaxed_bare_face": "each element's outermost atom lies at a depth of 0.0 Å for Te and 1.7 Å for Hf", "note": "The lattice lengths are the unstrained crystal's, and the bare levels the strained film's.", "bare_work_function_eV": 5.18}, "fit": "3 cells of HfTe₃(001) on 2 of SrGd₂O₄(001), with [1-10] along [010], in 69.4 Å² and 160 atoms; the film is strained by +3.7% and −3.8% in the plane and −0.4% along its normal", "values": {"electron_barrier_eV": 2.64, "hole_barrier_eV": 2.45, "work_of_separation_J_per_m2": 0.51, "shortest_distance_across_A": 2.09, "interface_dipole_eV": 1.4}, "standard_errors": {}, "definitions": {"electron_barrier_eV": "The substrate's conduction edge less the Fermi level.", "hole_barrier_eV": "The Fermi level less the substrate's valence edge.", "work_of_separation_J_per_m2": "The energy to part the interface into two relaxed slabs, with the film still strained.", "shortest_distance_across_A": "The shortest distance between an atom of the substrate and one of the film.", "interface_dipole_eV": "How far joining raises the film's levels against the substrate's, from where a common vacuum level puts them."}, "search": ["the learned potential PET-MAD, with D3's dispersion, relaxed 32 placings, and has a work of separation of 0.65 J/m² for this one", "SrGd₂O₄ ends, before relaxing and in one cell of its face, in O, O at 0.4 Å, Sr at 0.8 Å, Gd₂ at 1.3 Å", "HfTe₃ ends, before relaxing and in one cell of its face, in Te₂, Hf at 1.7 Å, Te at 2.8 Å", "the potential has no spin, and was given Y in place of Gd"], "other_endings": [], "bonding": "shortest distance across 2.09 Å (Te–O, the film's atom first); contacts within 1.17 times their covalent radii and 0.7 Å of both atoms' shortest: Te–O 1.4 per nm² at 2.09 Å, Te–Sr 5.8 per nm² at 3.32–3.81 Å, Te–Gd 4.3 per nm² at 3.43–3.62 Å", "structure": {"cell_A": [[6.901, 0.0, 0.0], [0.0, 10.054, 0.0], [0.0, 0.0, 56.0]], "symbols": "O O Sr Gd Gd O O O O Gd Gd Sr O O O O Sr Gd Gd O O O O Gd Gd Sr O O O O Sr Gd Gd O O O O Gd Gd Sr O O O O Sr Gd Gd O O O O Gd Gd Sr O O O O Sr Gd Gd O O O O Gd Gd Sr O O O O Sr Gd Gd O O O O Gd Gd Sr O O O O Sr Gd Gd O O O O Gd Gd Sr O O O O Sr Gd Gd O O O O Gd Gd Sr O O Te Te Hf Te Te Hf Te Te Te Te Hf Te Te Hf Te Te Te Te Hf Te Te Hf Te Te Te Te Hf Te Te Hf Te Te Te Te Hf Te Te Hf Te Te Te Te Hf Te Te Hf Te Te", "substrate_atoms": 112, "positions_from_the_learned_potential_A": [[0.86, 5.3, 7.27], [2.59, 2.18, 7.89], [0.86, 7.5, 8.03], [2.59, 4.38, 8.19], [0.86, 0.98, 8.39], [2.59, 9.36, 8.49], [2.59, 6.48, 9.51], [0.86, 3.81, 9.88], [0.86, 0.71, 10.53], [2.59, 9.22, 10.91], [0.86, 5.78, 10.96], [2.59, 2.59, 11.29], [0.86, 7.95, 11.72], [2.59, 5.13, 12.16], [2.59, 0.11, 12.95], [0.86, 2.87, 13.4], [2.59, 7.54, 13.76], [0.86, 0.75, 14.2], [2.59, 4.19, 14.22], [0.86, 5.76, 14.6], [0.86, 8.74, 15.33], [2.59, 1.31, 15.77], [2.59, 4.3, 16.5], [0.86, 5.86, 16.88], [2.59, 9.31, 16.9], [0.86, 2.51, 17.34], [2.59, 7.18, 17.7], [0.86, 9.95, 18.15], [0.86, 4.92, 18.94], [2.59, 2.15, 19.39], [0.86, 7.54, 19.75], [2.59, 4.28, 20.19], [0.86, 0.83, 20.21], [2.59, 9.33, 20.59], [2.59, 6.34, 21.32], [0.86, 3.72, 21.76], [0.86, 0.73, 22.49], [2.59, 9.22, 22.87], [0.86, 5.77, 22.89], [2.59, 2.51, 23.33], [0.86, 7.9, 23.69], [2.59, 5.13, 24.14], [2.59, 0.19, 24.82], [0.86, 2.92, 25.35], [2.58, 7.54, 25.79], [0.87, 0.77, 26.07], [2.58, 4.18, 26.17], [0.86, 5.7, 26.54], [0.89, 8.9, 27.18], [2.53, 1.35, 27.62], [2.56, 4.24, 28.49], [0.87, 5.88, 28.72], [2.63, 9.3, 28.76], [0.85, 2.46, 29.18], [2.6, 7.13, 28.95], [0.84, 0.09, 30.05], [4.31, 5.3, 7.27], [6.04, 2.18, 7.89], [4.31, 7.5, 8.03], [6.04, 4.38, 8.19], [4.31, 0.98, 8.39], [6.04, 9.36, 8.49], [6.04, 6.48, 9.51], [4.31, 3.81, 9.88], [4.31, 0.71, 10.53], [6.04, 9.22, 10.91], [4.31, 5.78, 10.96], [6.04, 2.59, 11.29], [4.31, 7.95, 11.72], [6.04, 5.13, 12.16], [6.04, 0.11, 12.95], [4.31, 2.87, 13.4], [6.04, 7.54, 13.76], [4.31, 0.75, 14.2], [6.04, 4.19, 14.22], [4.31, 5.76, 14.6], [4.31, 8.74, 15.33], [6.04, 1.31, 15.77], [6.04, 4.3, 16.5], [4.31, 5.86, 16.88], [6.04, 9.31, 16.9], [4.31, 2.51, 17.34], [6.04, 7.18, 17.7], [4.31, 9.95, 18.15], [4.31, 4.92, 18.94], [6.04, 2.15, 19.39], [4.31, 7.54, 19.75], [6.04, 4.28, 20.19], [4.31, 0.83, 20.21], [6.04, 9.33, 20.59], [6.04, 6.34, 21.32], [4.31, 3.72, 21.76], [4.31, 0.73, 22.49], [6.04, 9.22, 22.87], [4.31, 5.77, 22.89], [6.04, 2.51, 23.33], [4.31, 7.9, 23.69], [6.04, 5.13, 24.14], [6.03, 0.18, 24.83], [4.31, 2.91, 25.39], [6.03, 7.52, 25.83], [4.31, 0.75, 26.05], [6.04, 4.18, 26.17], [4.31, 5.69, 26.58], [4.29, 8.87, 27.12], [6.09, 1.35, 27.59], [6.04, 4.22, 28.52], [4.32, 5.84, 28.75], [6.01, 9.33, 28.7], [4.3, 2.38, 29.04], [6.03, 7.15, 28.73], [4.34, 0.1, 29.7], [5.4, 4.22, 48.73], [0.79, 2.59, 48.73], [0.8, 5.08, 47.1], [3.1, 3.4, 45.9], [6.55, 3.4, 44.94], [1.95, 1.72, 43.74], [1.96, 4.25, 42.14], [6.5, 5.93, 42.06], [6.54, 3.44, 38.73], [1.87, 1.75, 38.68], [1.9, 4.28, 37.07], [6.5, 5.95, 35.87], [0.75, 2.61, 34.9], [5.34, 4.32, 33.75], [3.01, 3.42, 32.05], [0.73, 5.16, 31.97], [0.8, 7.57, 48.73], [3.09, 5.95, 48.73], [3.1, 8.43, 47.1], [5.4, 6.75, 45.9], [1.95, 6.75, 44.94], [4.25, 5.07, 43.74], [4.26, 7.6, 42.14], [1.9, 9.28, 42.06], [1.94, 6.79, 38.73], [4.17, 5.1, 38.68], [4.2, 7.63, 37.07], [1.89, 9.29, 35.85], [3.02, 5.94, 34.91], [0.7, 7.59, 33.7], [5.25, 6.73, 32.05], [3.02, 8.5, 32.17], [3.1, 0.86, 48.73], [5.39, 9.3, 48.73], [5.4, 1.73, 47.1], [0.8, 0.04, 45.9], [4.25, 0.05, 44.94], [6.55, 8.43, 43.74], [6.56, 0.9, 42.14], [4.2, 2.58, 42.06], [4.24, 0.09, 38.73], [6.47, 8.45, 38.68], [6.5, 0.92, 37.07], [4.2, 2.61, 35.86], [5.36, 9.32, 34.88], [3.04, 0.94, 33.72], [0.69, 0.06, 32.14], [5.38, 1.88, 32.13]], "relaxed_positions_A": [[0.86, 5.3, 7.27], [2.59, 2.18, 7.89], [0.86, 7.5, 8.03], [2.59, 4.38, 8.19], [0.86, 0.98, 8.39], [2.59, 9.36, 8.49], [2.59, 6.48, 9.51], [0.86, 3.81, 9.88], [0.86, 0.71, 10.53], [2.59, 9.22, 10.91], [0.86, 5.78, 10.96], [2.59, 2.59, 11.29], [0.86, 7.95, 11.72], [2.59, 5.13, 12.16], [2.59, 0.11, 12.95], [0.86, 2.87, 13.4], [2.59, 7.54, 13.76], [0.86, 0.75, 14.2], [2.59, 4.19, 14.22], [0.86, 5.76, 14.6], [0.86, 8.74, 15.33], [2.59, 1.31, 15.77], [2.59, 4.3, 16.5], [0.86, 5.86, 16.88], [2.59, 9.31, 16.9], [0.86, 2.51, 17.34], [2.59, 7.18, 17.7], [0.86, 9.95, 18.15], [0.86, 4.92, 18.94], [2.59, 2.15, 19.39], [0.86, 7.54, 19.75], [2.59, 4.28, 20.19], [0.86, 0.83, 20.21], [2.59, 9.33, 20.59], [2.59, 6.34, 21.32], [0.86, 3.72, 21.76], [0.86, 0.73, 22.49], [2.59, 9.22, 22.87], [0.86, 5.77, 22.89], [2.59, 2.51, 23.33], [0.86, 7.9, 23.69], [2.59, 5.13, 24.14], [2.6, 0.18, 24.87], [0.86, 2.92, 25.34], [2.59, 7.56, 25.78], [0.87, 0.77, 26.12], [2.58, 4.19, 26.2], [0.87, 5.76, 26.57], [0.89, 8.87, 27.25], [2.52, 1.38, 27.68], [2.55, 4.24, 28.54], [0.87, 5.92, 28.77], [2.61, 9.32, 28.86], [0.85, 2.5, 29.24], [2.61, 7.15, 29.18], [0.84, 0.15, 30.24], [4.31, 5.3, 7.27], [6.04, 2.18, 7.89], [4.31, 7.5, 8.03], [6.04, 4.38, 8.19], [4.31, 0.98, 8.39], [6.04, 9.36, 8.49], [6.04, 6.48, 9.51], [4.31, 3.81, 9.88], [4.31, 0.71, 10.53], [6.04, 9.22, 10.91], [4.31, 5.78, 10.96], [6.04, 2.59, 11.29], [4.31, 7.95, 11.72], [6.04, 5.13, 12.16], [6.04, 0.11, 12.95], [4.31, 2.87, 13.4], [6.04, 7.54, 13.76], [4.31, 0.75, 14.2], [6.04, 4.19, 14.22], [4.31, 5.76, 14.6], [4.31, 8.74, 15.33], [6.04, 1.31, 15.77], [6.04, 4.3, 16.5], [4.31, 5.86, 16.88], [6.04, 9.31, 16.9], [4.31, 2.51, 17.34], [6.04, 7.18, 17.7], [4.31, 9.95, 18.15], [4.31, 4.92, 18.94], [6.04, 2.15, 19.39], [4.31, 7.54, 19.75], [6.04, 4.28, 20.19], [4.31, 0.83, 20.21], [6.04, 9.33, 20.59], [6.04, 6.34, 21.32], [4.31, 3.72, 21.76], [4.31, 0.73, 22.49], [6.04, 9.22, 22.87], [4.31, 5.77, 22.89], [6.04, 2.51, 23.33], [4.31, 7.9, 23.69], [6.04, 5.13, 24.14], [6.03, 0.15, 24.89], [4.32, 2.92, 25.38], [6.04, 7.56, 25.83], [4.31, 0.76, 26.11], [6.04, 4.19, 26.2], [4.3, 5.74, 26.62], [4.28, 8.86, 27.23], [6.09, 1.38, 27.67], [6.05, 4.24, 28.58], [4.32, 5.86, 28.82], [6.01, 9.36, 28.82], [4.29, 2.43, 29.1], [6.03, 7.19, 28.91], [4.32, 0.17, 29.81], [5.43, 4.23, 48.83], [0.82, 2.61, 48.83], [0.82, 5.1, 47.2], [3.13, 3.41, 46.0], [6.57, 3.42, 45.04], [1.98, 1.74, 43.84], [1.99, 4.27, 42.24], [6.52, 5.95, 42.16], [6.57, 3.46, 38.83], [1.9, 1.77, 38.78], [1.92, 4.29, 37.17], [6.52, 5.95, 35.97], [0.77, 2.63, 35.03], [5.36, 4.33, 33.83], [3.03, 3.43, 32.16], [0.73, 5.18, 32.12], [0.83, 7.58, 48.83], [3.12, 5.96, 48.83], [3.12, 8.45, 47.2], [5.43, 6.76, 46.0], [1.97, 6.77, 45.04], [4.28, 5.09, 43.84], [4.29, 7.62, 42.24], [1.92, 9.3, 42.16], [1.97, 6.81, 38.83], [4.2, 5.12, 38.78], [4.22, 7.64, 37.17], [1.91, 9.33, 35.95], [3.06, 5.97, 35.03], [0.74, 7.62, 33.83], [5.31, 6.78, 32.17], [3.03, 8.54, 32.28], [3.13, 0.88, 48.83], [5.42, 9.31, 48.83], [5.42, 1.74, 47.2], [0.83, 0.06, 46.0], [4.27, 0.07, 45.04], [6.58, 8.44, 43.84], [6.59, 0.91, 42.24], [4.22, 2.59, 42.16], [4.27, 0.11, 38.83], [6.5, 8.47, 38.78], [6.52, 0.94, 37.17], [4.23, 2.63, 35.96], [5.38, 9.33, 35.02], [3.1, 0.96, 33.84], [0.72, 0.11, 32.32], [5.41, 1.89, 32.19]], "largest_force_eV_per_A": 0.022}, "run_times": ["structure search with the learned potential PET-MAD and D3 (160 atoms): 313 s on 16 vCPUs (AMD EPYC).", "r²SCAN+rVV10 potentials and edges of a bulk crystal in our DFT code (28 atoms): 7 s on 16 vCPUs (AMD EPYC).", "HSE06 band edges of a bulk crystal in our DFT code (28 atoms): 85 s on 60 vCPUs (AMD EPYC).", "r²SCAN+rVV10 relaxation of a slab in our DFT code, 2 runs (112 to 160 atoms): 518 to 3,604 s each on 16 vCPUs (AMD EPYC).", "r²SCAN+rVV10 single point of a slab in our DFT code (160 atoms): 2,952 s on 60 vCPUs (Intel Xeon).", "r²SCAN+rVV10 single point of a slab in our DFT code (112 atoms): 404 s on 16 vCPUs (AMD EPYC).", "r²SCAN+rVV10 relaxation of a slab in our DFT code (48 atoms): 95 s on 16 vCPUs (Intel Xeon).", "r²SCAN+rVV10 single point of a slab in our DFT code (48 atoms): 118 s on 16 vCPUs (AMD EPYC)."]}